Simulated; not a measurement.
{"formula": "Tl4Zr6CCl18", "space_group": "C2/m", "property": "Bader charges", "method": {"name": "r²SCAN+rVV10, with Bader's analysis of the density", "program": "our DFT code", "known_error": "In our tests on over 100 crystals, our DFT code's and VASP's mean charges of an element differed by 0.01 e in the median, and by about 0.3 e at most, in perchlorates, where our DFT code's match a calculation with all the electrons."}, "notes": ["A Bader charge is not an oxidation state: in a salt it's usually smaller, and in an alloy it also counts how the atoms share the space.", "Our own script averages the atoms' charges, and gives any maximum of the density on a bond between two like atoms of a non-metal or metalloid to those atoms.", "The values leave out spin–orbit coupling.", "The remaining notes are on the crystal's structure and ground state.", "The gap of a halide in r²SCAN+rVV10 is typically 25 to 35% too narrow, by our tests."], "structure": {"cell": {"a": 10.592, "b": 16.355, "c": 9.576, "beta": 115.71}, "sites": [["Tl", "8j", 0.1016, 0.3409, 0.3268], ["Zr", "4i", 0.1167, 0, 0.8466], ["Zr", "8j", 0.1478, 0.0984, 0.1528], ["C", "2a", 0, 0, 0], ["Cl", "4g", 0, 0.2184, 0], ["Cl", "4i", 0.2528, 0, 0.6783], ["Cl", "4i", 0.331, 0, 0.3378], ["Cl", "8j", 0.0345, 0.1102, 0.3357], ["Cl", "8j", 0.1845, 0.2872, 0.6688], ["Cl", "8j", 0.2068, 0.39, 0.9995]], "relaxed_in": "r²SCAN+rVV10", "starting_structure": "a guess, made by putting other elements into another crystal's structure, and relaxing or resizing it with learned potentials"}, "values": {"mean_charges_e": {"Tl": 0.78, "Zr": 1.99, "C": -2.45, "Cl": -0.7}, "mean_basin_volumes_Å3": {"Tl": 31.3, "Zr": 12.8, "C": 15.5, "Cl": 29.2}}, "ground_state": {"method": "r²SCAN+rVV10", "program": "our DFT code", "energy_above_hull_meV_per_atom": 0, "magnetic_order": "none"}, "run_times": {"this_property": ["Our DFT code, r²SCAN+rVV10 single point with Bader charges (29 atoms, 60 k-points): 15 s on 16 vCPUs (AMD EPYC)."]}}